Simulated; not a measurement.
{"formula": "Fr2Rb5O2Br3", "space_group": "I4/mmm", "property": "band gap", "method": {"name": "HSE06, without phonons or spin–orbit coupling, but for the values that name the coupling", "program": "dft", "known_error": "In our tests on 150 semiconductors to which it gave 1 to 4 eV, HSE06 missed the measured gap by 0.3 eV on average, and was up to about 1 eV too narrow in ionic ones."}, "notes": ["The change that spin–orbit coupling makes to the gap is from HSE06 made self-consistent with it.", "The remaining notes are on the crystal's structure and ground state.", "Nearly all the compounds of Fr from which the hull is built are copies of like elements' compounds, so a missing competing phase is likelier than usual."], "structure": {"cell": {"a": 5.456, "c": 28.695}, "sites": [["Fr", "4e", 0, 0, 0.1919], ["Rb", "2a", 0, 0, 0], ["Rb", "8g", 0, 0.5, 0.0916], ["O", "4e", 0, 0, 0.0958], ["Br", "2b", 0, 0, 0.5], ["Br", "4e", 0, 0, 0.3288]], "relaxed_in": "r²SCAN+rVV10", "starting_structure": "a guess, made by putting other elements into another crystal's structure, with its cell estimated from like compounds, by learned potentials and a fit to DFT's volumes"}, "values": {"band_gap_eV": 1.76, "gap_type": "direct", "valence_top_at": "Γ", "conduction_bottom_at": "Γ", "least_direct_gap_eV": 1.76, "band_gap_with_spin_orbit_eV": 1.75, "least_direct_gap_with_spin_orbit_eV": 1.75}, "ground_state": {"method": "r²SCAN+rVV10", "program": "dft", "energy_above_hull_meV_per_atom": 10, "band_gap_eV": 0.91, "band_gap_with_spin_orbit_eV": 0.91, "magnetic_order": "none"}, "run_times": {"this_property": ["HSE06 single point with band energies (12 atoms, 49 k-points, bands at 4 k-points): 42 s on 32 vCPUs (Intel Xeon).", "HSE06 single point (12 atoms, 9 k-points): 10 s on 16 vCPUs (Intel Xeon).", "HSE06+SOC single point (12 atoms, 9 k-points): 2.5 min on 32 vCPUs (Intel Xeon).", "Together these used 1.8 vCPU-hours."]}}